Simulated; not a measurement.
{"formula": "FePd4Cu", "space_group": "Cmmm", "property": "plasma frequency and Fermi velocity", "method": {"name": "r²SCAN", "program": "The DFT code and BoltzTraP2 26.3.1", "known_error": "In our tests on 28 metals, its plasma frequencies missed the measured ones by 13% in the median and were mostly too high, most of all in the magnets Fe and FeSn, at 1.7 and 2.6 times the measured."}, "notes": ["BoltzTraP2 interpolated the bands from 7488 irreducible k-points. The sums over the Fermi surface are at 300 K, without spin–orbit coupling. The plasma frequency is Drude's, unscreened. All electrons are taken to have one mean free path λ, which isn't calculated. Correlations that make electrons heavier are left out.", "These are the figures of the magnetic order that is given, and can change much with that order.", "The remaining notes are on the crystal's structure and ground state.", "r²SCAN can give a metal moments that are too large, or that the real one lacks, and can choose the wrong order."], "values": {"plasma_frequency_eV": 5.53, "rms_fermi_velocity_1e5_m_per_s": 5.78, "resistivity_times_mean_free_path_1e-16_ohm_m2": 11.3, "lowest_plasma_frequency_eV": 5.08, "highest_plasma_frequency_eV": 5.83, "resistivity_times_mean_free_path_along_best_axis_1e-16_ohm_m2": 10.1, "resistivity_times_mean_free_path_along_worst_axis_1e-16_ohm_m2": 14.2, "spin_polarisation_of_current_percent": 42}, "structure": {"cell": {"a": 3.944, "b": 10.829, "c": 3.933}, "sites": [["Fe", "2a", 0, 0, 0], ["Pd", "4i", 0, 0.3439, 0], ["Pd", "4j", 0, 0.1575, 0.5], ["Cu", "2c", 0.5, 0, 0.5]], "relaxed_in": "r²SCAN", "starting_structure": "a guess, made by putting other elements into another crystal's structure, and relaxing or resizing it with learned potentials"}, "ground_state": {"method": "r²SCAN", "program": "dft", "energy_above_hull_meV_per_atom": 0, "magnetic_order": "ferromagnetic"}, "notes_on_the_results": {"notes": ["The plasma frequency is 5.83 eV along a, 5.65 along c and 5.08 along b, with a root mean square of 5.53.", "The resistivity times λ is 10.1 × 10⁻¹⁶ Ω m² along c, 10.5 along a and 14.2 along b, with a harmonic mean of 11.3.", "The mean plasma frequency is 4.65 eV for the majority spin and 2.99 eV for the minority spin, which add in squares. In these sums the two spins have 0.12 and 0.37 states per eV and atom, with root-mean-square velocities of 9.73 and 3.61 × 10⁵ m/s. With one relaxation time, the current's spin polarisation is 42%, in favour of the majority spin."]}, "run_times": {"this_property": ["r²SCAN single point with band energies, 26 runs (6 atoms, 1,120 k-points, spin-polarised): from 15 s (bands at 518 k-points) to 29 s (bands at 576 k-points) on 16 vCPUs (AMD EPYC), summing to 9.3 min.", "BoltzTraP2, band interpolation and Boltzmann transport, 4 runs (6 atoms, 10 bands): from 32 s (156 irreducible k-points) to 88 s (2,621 irreducible k-points) on 4 vCPUs (AMD EPYC), summing to 3.1 min.", "BoltzTraP2, band interpolation and Boltzmann transport (6 atoms, 10 bands, 7,488 irreducible k-points): 3.5 min on 32 vCPUs (AMD EPYC).", "Together these used 4.5 vCPU-hours."]}}